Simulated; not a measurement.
{"title": "Ordered monolayers of R–SO₃H (R = 1H,1H,2H,2H-perfluorodecyl) on bare Cu(100)", "method": "Plane-wave PAW DFT in VASP 6.6.1, at 0 K with no vibrations. rev-vdW-DF2 relaxed the structures, and r²SCAN+rVV10, optB88-vdW and BEEF-vdW are single points on those. The three vdW-DFs use VASP's recommended PAW datasets at 500 eV, and r²SCAN+rVV10 harder ones at 600 eV. The single points have real-space projectors, a dipole correction and on a metal a finer mesh of k-points than the relaxations. Smearing is Gaussian, of 0.15 eV on a metal and otherwise 0.03, and energies are extrapolated to none. At each density, rigid molecules with extended chains were packed from random starts, the learned potential PET-MAD-S with D3 relaxed and varied the best of those, and DFT relaxed the lowest few. The free molecule is the lowest of up to four conformers, with its chain extended.", "known_errors": "This kind of calculation missed our marks against measured monolayers, each of which was compared at its measured density, or else at the one with the lowest energy per molecule. For 33 layers the change of work function was off by 0.5 to 0.6 eV (69 to 87%, by the functional), mostly too negative, which is about as poor as guessing one value. Only 8 of those were measured from a clean face, and there rev-vdW-DF2 was off by 0.4 eV (56%). The tilts of 22 were off by 23° (109%), mostly too large. The thicknesses of 13 were off by 18%, and the densities of 18 by 19%, both mostly too small. The energies are unchecked. A second, harder search of 55 random layers found a packing over 0.1 eV lower for 3 of them, by up to 0.3 eV (16%). It moved their changes of work function, which depend strongly on the packing, by about 0.14 eV (12%) on average, and by up to 1.6 eV. Finer k-points moved 16 layers' energies by at most 0.02 eV (0.3% on average). The layer is a perfect crystal with at most three molecules in its cell, on a flat face. So small a cell can space the heads unevenly, which overstates a layer's crowding. A real layer has disordered chains, domains and pinholes, and may rebuild the face, as thiolates do on Cu, Ag and Au by binding adatoms. The search started from the stated form of the head, with acidic protons free to move, so another form may be lower. No barrier to forming the layer, or to its falling apart, was calculated. The energies leave out the entropy that a gas loses on binding, and any solvent, so they don't by themselves say which density forms. ", "face": {"name": "bare Cu(100)", "made": "The slab was cut from the bulk crystal, with 4 atomic layers. The lowest 2 are held at the bulk's places. It keeps the lattice constants of r²SCAN+rVV10, and was relaxed again in each layer's own cell."}, "molecule": {"formula": "C₁₀H₅F₁₇O₃S", "smiles": "OS(=O)(=O)CCC(F)(F)C(F)(F)C(F)(F)C(F)(F)C(F)(F)C(F)(F)C(F)(F)C(F)(F)F", "R": "1H,1H,2H,2H-perfluorodecyl"}, "equation": "R–SO₃H → RSO₃* + ½ H₂", "notation": "* marks what is on the face, and a negative energy is downhill from the clean face and the gas. A tilt is from the face's normal, and the thickness runs from the clean face's highest atom to each molecule's highest, both other than H, and is averaged over the cell's molecules. The change of work function is that of the vacuum level over the face, against that under the slab.", "layers": [{"molecules_per_nm²": 3.16, "area_per_molecule_Å²": 31.7, "molecules_in_the_cell": 1, "k_points": "7×7", "energy_of_the_equation_per_molecule_eV": {"rev-vdW-DF2": -1.97, "r²SCAN+rVV10": -2.53, "optB88-vdW": -2.6, "BEEF-vdW": -1.88}, "energy_per_area_in_rev-vdW-DF2_eV_per_nm²": -6.2, "change_of_work_function_eV": {"rev-vdW-DF2": -0.06, "r²SCAN+rVV10": -0.1, "optB88-vdW": -0.06, "BEEF-vdW": 0.13}, "work_function_of_the_clean_slab_eV": {"rev-vdW-DF2": 4.81, "r²SCAN+rVV10": 4.66, "optB88-vdW": 4.85, "BEEF-vdW": 4.73}, "tilt_of_each_tail_degrees": [42], "thickness_Å": 13.8, "gauche_bonds_within_the_cell's_tails": 0, "each_molecule's_bonds_to_the_face_Å": ["O–Cu 2.18, O–Cu 2.18, O–Cu 2.23, O–Cu 2.26"], "packings_relaxed_with_the_potential": 73, "DFT's_other_packings_above_it_eV_per_molecule": [0.03, 0.03]}, {"molecules_per_nm²": 2.63, "area_per_molecule_Å²": 38.0, "molecules_in_the_cell": 1, "k_points": "8×6", "energy_of_the_equation_per_molecule_eV": {"rev-vdW-DF2": -2.02, "r²SCAN+rVV10": -2.56, "optB88-vdW": -2.62, "BEEF-vdW": -1.94}, "energy_per_area_in_rev-vdW-DF2_eV_per_nm²": -5.3, "change_of_work_function_eV": {"rev-vdW-DF2": 0.09, "r²SCAN+rVV10": 0.05, "optB88-vdW": 0.11, "BEEF-vdW": 0.25}, "work_function_of_the_clean_slab_eV": {"rev-vdW-DF2": 4.81, "r²SCAN+rVV10": 4.66, "optB88-vdW": 4.83, "BEEF-vdW": 4.73}, "tilt_of_each_tail_degrees": [52], "thickness_Å": 12.3, "gauche_bonds_within_the_cell's_tails": 0, "each_molecule's_bonds_to_the_face_Å": ["O–Cu 2.12, O–Cu 2.16, O–Cu 2.18, O–Cu 2.42"], "packings_relaxed_with_the_potential": 78, "DFT's_other_packings_above_it_eV_per_molecule": [0.1, 0.14]}, {"molecules_per_nm²": 2.25, "area_per_molecule_Å²": 44.4, "molecules_in_the_cell": 1, "k_points": "5×7", "energy_of_the_equation_per_molecule_eV": {"rev-vdW-DF2": -1.81, "r²SCAN+rVV10": -2.32, "optB88-vdW": -2.31, "BEEF-vdW": -1.67}, "energy_per_area_in_rev-vdW-DF2_eV_per_nm²": -4.1, "change_of_work_function_eV": {"rev-vdW-DF2": -1.05, "r²SCAN+rVV10": -1.09, "optB88-vdW": -1.02, "BEEF-vdW": -0.89}, "work_function_of_the_clean_slab_eV": {"rev-vdW-DF2": 4.81, "r²SCAN+rVV10": 4.65, "optB88-vdW": 4.85, "BEEF-vdW": 4.73}, "tilt_of_each_tail_degrees": [57], "thickness_Å": 11.7, "gauche_bonds_within_the_cell's_tails": 0, "each_molecule's_bonds_to_the_face_Å": ["O–Cu 2.13, O–Cu 2.15, O–Cu 2.25, O–Cu 2.32"], "packings_relaxed_with_the_potential": 80, "DFT's_other_packings_above_it_eV_per_molecule": [0.01, 0.01]}], "between_the_densities": {"molecules_per_nm²_with_the_lowest_energy_per_molecule": {"rev-vdW-DF2": 2.63, "r²SCAN+rVV10": 2.63, "optB88-vdW": 2.63, "BEEF-vdW": 2.63}, "one_density_is_within_0.05_eV_of_the_lowest_in_every_method": true, "energy_of_each_added_molecule_eV": {"from 2.25 to 2.63 per nm²": {"rev-vdW-DF2": -3.3, "r²SCAN+rVV10": -4.0, "optB88-vdW": -4.5, "BEEF-vdW": -3.5}, "from 2.63 to 3.16 per nm²": {"rev-vdW-DF2": -1.7, "r²SCAN+rVV10": -2.4, "optB88-vdW": -2.5, "BEEF-vdW": -1.6}}, "note": "An added molecule's energy is a small difference between two layers, which magnifies their errors several times."}, "structure_of_one_layer": {"molecules_per_nm²": 3.16, "cell_Å": [[-5.035, 2.518, 0.0], [-2.518, -5.035, 0.0], [0.0, 0.0, 42.0]], "atoms_Å": ["Cu -3.78 -1.26 1.00 held", "Cu -2.52 0.00 2.78 held", "Cu -3.78 -3.76 4.60", "Cu -2.52 -2.48 6.41", "Cu -3.78 1.26 1.00 held", "Cu -5.04 -2.52 2.78 held", "Cu -3.80 -1.27 4.63", "Cu -2.52 -0.02 6.34", "Cu -1.26 -1.26 1.00 held", "Cu 0.00 0.00 2.78 held", "Cu -6.28 -1.26 4.63", "Cu -4.98 0.03 6.46", "Cu -3.78 -3.78 1.00 held", "Cu -2.52 -2.52 2.78 held", "Cu -1.25 -1.27 4.62", "Cu -0.05 0.01 6.40", "Cu -6.29 -1.26 1.00 held", "Cu -5.04 0.00 2.78 held", "Cu -3.79 1.27 4.62", "Cu -5.04 -2.57 6.46", "O -5.39 -2.50 8.66", "S -6.09 -1.22 8.91", "O -5.27 -0.03 8.62", "O -7.42 -1.17 8.22", "C -6.49 -1.11 10.65", "C -7.62 -2.07 11.04", "C -8.19 -1.61 12.37", "F -7.19 -1.50 13.30", "F -8.75 -0.35 12.22", "C -9.30 -2.55 12.95", "F -10.33 -2.57 12.04", "F -8.77 -3.80 13.03", "C -9.86 -2.14 14.36", "F -8.82 -2.09 15.23", "F -10.41 -0.89 14.24", "C -10.95 -3.09 14.96", "F -10.42 -4.34 15.06", "F -12.01 -3.13 14.10", "C -11.47 -2.66 16.38", "F -12.01 -1.41 16.28", "F -10.41 -2.62 17.23", "C -12.55 -3.61 17.00", "F -13.63 -3.64 16.16", "F -12.03 -4.87 17.10", "C -13.06 -3.19 18.42", "F -13.60 -1.94 18.35", "F -12.00 -3.17 19.29", "C -14.15 -4.12 19.05", "F -15.24 -4.20 18.26", "F -13.65 -5.36 19.25", "F -14.52 -3.60 20.24", "H -5.56 -1.30 11.20", "H -6.80 -0.07 10.78", "H -8.42 -2.06 10.29", "H -7.24 -3.11 11.14"]}, "run_times": ["rev-vdW-DF2 relaxation of a molecule in VASP, with the learned potential PET-MAD-S choosing the steps, 3 runs (36 atoms): 554 to 1,291 s each on 32 vCPUs (AMD EPYC).", "single points of a molecule in VASP, in rev-vdW-DF2, optB88-vdW, BEEF-vdW (36 atoms): 1,272 s on 32 vCPUs (AMD EPYC).", "single points of a molecule in VASP, in r²SCAN+rVV10 (36 atoms): 409 s on 32 vCPUs (Intel Xeon).", "rev-vdW-DF2 relaxation of a molecule in VASP, with the learned potential PET-MAD-S choosing the steps (2 atoms): 160 s on 8 vCPUs (AMD EPYC).", "single points of a molecule in VASP, in rev-vdW-DF2, optB88-vdW, BEEF-vdW (2 atoms): 206 s on 8 vCPUs (AMD EPYC).", "single points of a molecule in VASP, in r²SCAN+rVV10 (2 atoms): 183 s on 8 vCPUs (AMD EPYC).", "search over packings with the learned potential PET-MAD-S and D3, 3 runs (55 to 63 atoms): 376 to 508 s each on 16 vCPUs (AMD EPYC).", "rev-vdW-DF2 relaxation in VASP, with the learned potential PET-MAD-S choosing the steps, 10 runs (55 to 63 atoms): 905 to 4,062 s each on 32 vCPUs (AMD EPYC, Intel Xeon).", "rev-vdW-DF2 relaxation in VASP, with the learned potential PET-MAD-S choosing the steps, 8 runs (20 to 28 atoms): 790 to 1,261 s each on 16 vCPUs (AMD EPYC).", "single points in VASP, in rev-vdW-DF2, optB88-vdW, BEEF-vdW, 5 runs (55 to 63 atoms): 1,943 to 2,919 s each on 32 vCPUs (AMD EPYC, Intel Xeon).", "single points in VASP, in r²SCAN+rVV10, 6 runs (20 to 63 atoms): 1,141 to 3,797 s each on 32 vCPUs (AMD EPYC, Intel Xeon).", "single points in VASP, in rev-vdW-DF2, with spin, 3 runs (55 to 63 atoms): 794 to 877 s each on 32 vCPUs (AMD EPYC, Intel Xeon).", "single points in VASP, in rev-vdW-DF2, optB88-vdW, BEEF-vdW, 5 runs (20 to 28 atoms): 1,850 to 3,176 s each on 16 vCPUs (AMD EPYC, Intel Xeon)."]}